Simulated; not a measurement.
{"series": "Defects on a site of Be in wurtzite BeO, at the charge 0", "what_changes": "the guest", "about": "These values are gathered from the members' own records, and the series may have further members that aren't given here. A pair of members is compared in the methods that have both. The methods disagree on it if two put it in opposite orders, each by more than any stated margin, and it's otherwise too close to tell if one is within that margin. Signs are counted likewise. A percentage is null where the mean size is within the margin. Agreement between methods doesn't show that they're right.", "quantities": [{"quantity": "the relaxation volume, in Å³", "methods_and_checks": ["Plane-wave PAW DFT, from supercells' stresses, with each method on its own lattice. Against measurements, and as a share of their mean size, HSE06 missed the volumes of 12 dopants in Si, Ge, GaAs and diamond by 20% on average, the pressure shifts of 16 levels in Si, Ge, GaAs and InP by 19%, and the traceless dipoles of 6 defects in Si and diamond by 26%, with every clear sign right. Most of those levels' shifts are largely the band's own. No other host was checked, and so no oxide or nitride."], "members": [{"member": "Li on a site of Be", "HSE06": 5.6, "DD-r²SCAN": 5.7, "HSEsol": 5.3}, {"member": "a vacancy of Be", "HSE06": 2.8, "DD-r²SCAN": 3.1, "r²SCAN": 2.1, "HSEsol": 2.3}], "agreement": {"margin": 0.7, "all methods": {"on_each_member's_sign": {"agree": 2, "disagree": 0}, "on_each_pair's_order": {"agree": 1, "disagree": 0}}, "DD-r²SCAN against HSE06": {"on_each_member's_sign": {"agree": 2, "disagree": 0}, "on_each_pair's_order": {"agree": 1, "disagree": 0}, "mean_difference": 0.2, "mean_absolute_difference_as_percent_of_the_mean_size": 4.8, "mean_absolute_difference_in_changes_between_members_as_percent_of_their_mean_size": 7.1}, "HSEsol against HSE06": {"on_each_member's_sign": {"agree": 2, "disagree": 0}, "on_each_pair's_order": {"agree": 1, "disagree": 0}, "mean_difference": -0.4, "mean_absolute_difference_as_percent_of_the_mean_size": 9.5, "mean_absolute_difference_in_changes_between_members_as_percent_of_their_mean_size": 7.1}}}]}